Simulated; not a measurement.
{"what": "One O atom of 5 eV hits a rearranged form of bare β-Si₃N₄(0001), along the normal, as an ion from a plasma would", "aimed_at": "point 1 of an evenly scattered sequence", "series": "Other records change one of the energy, the projectile, the angle, the aim and the surface.", "method": "Born–Oppenheimer dynamics on r²SCAN forces from plane-wave PAW DFT in VASP, at a cutoff of 400 eV, with the PAW files Si_GW, N_GW_new, H_GW and O_GW_new, the Γ point, Gaussian smearing of 0.08 eV and no dipole correction. Our script moved the atoms by velocity Verlet, with a varying time step. The slab was relaxed in r²SCAN, to forces of 0.02 eV/Å, and starts at rest, with no thermal or zero-point motion. The O arrives as a neutral atom with 5 eV far from the surface, and stands for an ion that has been neutralised on its way in. It starts spin-polarised, and the total spin is free to change. A lower spin is tried as it nears an atom, and is taken once it's the lower state, with the difference going into the projectile's motion. The atoms at the slab's back are on weak springs, with friction and a mass of at least 16 daltons, so that they take up the shock as a deep solid would. Atoms over 4.9 Å to the side of the first contact have a weaker friction, which takes up what would have spread sideways, unless the projectile has touched them or they're off their sites. Spin-polarised states are tried as atoms come loose. They're also tried every 70 steps while a bond is broken. If a trial's state is lower, and the atom or group that gains the moment is loose, that gets the difference back as motion, having been pulled back by too high a state. Otherwise the difference is lost. Whatever comes clear of the slab is taken out of the cell, and its energy is corrected for the rest of its way by calculating it and the slab apart. The run ends 60 fs after the last atom had 1 eV or was on its way out, or at a limit of time or steps. It goes on for up to 510 fs after the hardest collision while a halogen, or a projectile heavier than He, is driven in and most of the energy is potential, since it may then rebound. If a bond has changed, an atom other than H is over 2 Å from its place, or the slab has gained or lost an atom, it's then relaxed with its back held, which is a sudden quench.", "surface": "The slab was cut from the bulk crystal, with five atomic planes. Its lowest layers are held at the bulk's places, and their cut bonds are capped with H. Its top was annealed with the learned potential PET-MAD-S 1.6, and r²SCAN+rVV10 then chose among several forms. This is the cleaved face, whose threefold Si and twofold N atoms have states in the gap. The crystal's own narrow channels run straight through the slab, to its held back. All that, and any count in its name, describes the surface as it was first made. A further search with nothing added, on learned potentials and then in DFT, found a rearranged form, which is the start here. Its energy against the first, in eV a cell, is -1.51 in r²SCAN+rVV10, -1.93 in RPBE and -1.71 in rev-vdW-DF2. Back bonds broken: 3 Si–N. New ones: 9 Si–N. Pairs of tetrahedra that share an edge, which may be unusually reactive: 9, against 0 at first. A real surface needn't have this form. The cell is Si₄₅N₆₀H₁₈, over 150 Å², and 7.5 Å thick. Here only 60 atoms count as its back, and the rest are free.", "known_errors": "This is one trajectory, and no yield or mean. The first collision changes smoothly with the aim and the energy, but what leaves and what damage stays can change wholly with a shift of a few tenths of an Å, as a real surface's vibrations would bring. The surface is undamaged, where one under a plasma is soon disordered. The electrons stay in their ground state, so an ion's neutralisation energy and any heating of the electrons are left out. Along the part of its path that lies no more than 1 Å outside the slab, Lindhard and Scharff's formula puts the projectile's loss to them at 0.8 eV (16% of its energy), which is only a rough guide for so slow an atom, and ignores the slab's gap, which should lessen it. A real atom needs spin–orbit coupling to change its total spin, and so may well keep it through a collision in which this one loses it. The usual cells' sizes and frictions were tested with the learned potential NEP89 and a ZBL repulsion, on 780 impacts of Ar at 25 to 75 eV on 13 surfaces, against cells of about 800 to 1,500 atoms, which for the amorphous ones were wider but no deeper. The projectile's fate was the same in 97%, and the energy that it kept differed by a mean 0.4% of the impact's. Where either cell lost an atom off its top, both lost as many in about 70%. The counts of broken bonds differed by 28% of their mean. This sort of impact hasn't been checked against measurements.", "doubts": ["Some of these results are doubtful; see the notes after them."], "depths": "Depths count down from the host's top, which is the highest atom of its own elements in the slab at rest, outside any loose molecule, and are negative above that. Bonds are judged by distance.", "first_atoms_near_the_line_of_flight_in_r²SCAN": [{"atom": "N", "depth_Å": 0.78, "off_the_line_by_Å": 1.78, "bonded_to": "3 Si", "its_shortest_bond_Å": 1.73, "Bader_charge_e": -2.25}, {"atom": "Si", "depth_Å": 1.86, "off_the_line_by_Å": 0.46, "bonded_to": "4 N", "its_shortest_bond_Å": 1.73, "Bader_charge_e": 3.04}, {"atom": "N", "depth_Å": 1.71, "off_the_line_by_Å": 1.51, "bonded_to": "3 Si", "its_shortest_bond_Å": 1.77, "Bader_charge_e": -2.27}, {"atom": "N", "depth_Å": 1.88, "off_the_line_by_Å": 1.54, "bonded_to": "3 Si", "its_shortest_bond_Å": 1.77, "Bader_charge_e": -2.28}], "the_trajectory_in_r²SCAN": {"fs": 241, "steps": 110, "the_projectile's_greatest_depth_Å": 0.61, "its_closest_approaches_Å": {"N": 1.37, "Si": 1.33}, "falls_to_a_lower_electronic_state": ["0.18 eV at 21 fs, to a lower spin, of which 0.18 went back into motion"], "greatest_kinetic_energy_of_one_of_the_slab's_atoms_eV": {"Si": {"in_the_trajectory": 2.39, "from_a_head-on_collision_of_two_free_atoms": 4.62}, "N": {"in_the_trajectory": 0.62, "from_a_head-on_collision_of_two_free_atoms": 4.98}}, "where_the_energy_is_at_the_end_eV": {"the_motion_of_all_that_left": 0.0, "the_motion_of_all_that_stayed": 2.3, "potential_energy": -0.97, "taken_up_by_friction": 3.97, "lost_by_the_total's_error": -0.3}, "some_steps": {"columns": ["fs", "the projectile's depth, Å", "its kinetic energy, eV", "its nearest atom, Å", "the slab's kinetic energy, eV", "the potential energy, eV"], "rows": [[1.1, -1.66, 5.18, "N 3.02", 0.0, -0.18], [9.1, -1.03, 5.38, "N 2.53", 0.01, -0.39], [16.8, -0.4, 5.37, "N 2.13", 0.03, -0.4], [24.8, 0.23, 5.1, "Si 1.68", 0.25, -0.35], [31.3, 0.6, 0.22, "Si 1.33", 1.39, 3.49], [40.2, 0.36, 1.52, "N 1.87", 2.33, 1.29], [54.7, -0.13, 1.72, "N 1.59", 1.9, 1.42], [68.2, -0.42, 1.88, "N 1.41", 2.67, 0.23], [82.1, -0.63, 1.3, "N 1.69", 2.78, 0.46], [103.3, -0.32, 0.86, "N 1.48", 3.23, 0.14], [165.0, -0.12, 0.07, "N 1.48", 2.62, 0.09], [207.1, -0.24, 0.02, "N 1.44", 1.92, 0.05]]}}, "the_hardest_collision": {"about": "The step with the greatest force on the projectile, before anything had left. Its potential energy counts from the slab at rest and the projectile far away, and is a single point in each method on r²SCAN's structures.", "fs": 31.3, "depth_Å": 0.6, "nearest_atom": "Si", "distance_Å": 1.33, "r²SCAN_force_eV_per_Å": 28.4, "the_projectile's_kinetic_energy_eV": 0.22, "potential_energy_eV": {"r²SCAN": 3.49, "r²SCAN+rVV10": 3.39, "PBEsol": 2.7, "RPBE": 3.89}, "the_methods'_spread": "1.19 eV, which is 24% of the impact's energy"}, "afterwards": {"about": "The slab was relaxed in r²SCAN to forces of 0.04 eV/Å, which can leave a few tenths of an eV of strain. The lasting energy is that of this slab over the untouched slab's and the free projectile's. The other methods' are single points on r²SCAN's structures.", "lasting_energy_eV (negative is downhill)": {"r²SCAN": -3.12, "r²SCAN+rVV10": -3.2, "PBEsol": -3.81, "RPBE": -2.88}, "methods_on_its_sign": "they agree", "the_projectile's_place": "0.99 1.62 0.04"}, "starting_structure": {"about": "36 atoms at and beneath the first contact, relaxed in r²SCAN. All places are in Cartesian Å, with x and y from the aim, and z from the host's top. The line of flight crosses x = y = 0 at z = 1.99.", "cell": [[-6.579, 11.395, 0.0], [-13.158, 0.0, 0.0], [0.0, 0.0, 21.5]], "r²SCAN_gap_on_these_k-points_eV": 3.24, "atoms": ["N -2.62 2.99 0.00", "N 3.95 -0.81 0.00", "N 0.45 -3.38 -0.46", "N 0.45 4.22 -0.46", "N 2.87 1.80 -0.53", "N -3.71 -2.00 -0.53", "Si -1.06 3.11 -0.61", "Si 2.79 0.11 -0.66", "N 0.05 1.78 -0.78", "Si 1.53 2.92 -0.90", "N -1.05 -1.08 -1.71", "Si -0.14 0.44 -1.86", "N 1.54 -0.16 -1.88", "Si -2.77 -1.41 -1.93", "Si 3.81 2.39 -1.93", "Si -0.09 -2.56 -1.94", "N -3.85 -0.08 -1.99", "N -1.28 -3.78 -2.19", "N -1.28 3.81 -2.19", "N -0.73 1.16 -3.36", "Si 2.56 -2.91 -3.39", "Si -4.02 0.89 -3.39", "N 0.87 -2.59 -3.40", "N 3.31 1.48 -3.40", "N -3.27 -2.32 -3.40", "N 3.35 -1.38 -3.42", "N -3.23 2.42 -3.42", "Si 2.35 0.03 -3.44", "Si -1.55 2.71 -3.44", "Si -0.40 0.30 -4.86", "N 1.32 0.12 -4.86", "N -1.08 -1.29 -4.86", "Si -0.04 -2.67 -4.86", "Si -2.79 -1.50 -4.86", "N -3.49 0.09 -4.86", "N -0.85 1.14 -6.31"]}, "notes_on_the_results": {"doubts": ["The total energy rose by up to 0.30 eV (6% of the impact's energy)."]}, "run_times": ["r²SCAN relaxation in VASP (123 atoms): 603 s on 32 vCPUs (Intel Xeon).", "single points of a free atom or molecule in VASP, in several spin states (r²SCAN) (1 atoms): 85 s on 16 vCPUs (AMD EPYC).", "a leg of a r²SCAN trajectory in VASP (124 atoms): 6,908 s on 32 vCPUs (AMD EPYC).", "single points in VASP (r²SCAN, r²SCAN+rVV10, PBEsol, RPBE), 3 runs (123 to 124 atoms): 204 to 284 s each on 32 vCPUs (AMD EPYC).", "single points of a free atom or molecule in VASP, in several spin states (r²SCAN, r²SCAN+rVV10, PBEsol, RPBE) (1 atoms): 234 s on 16 vCPUs (AMD EPYC).", "r²SCAN relaxation in VASP, after an impact (124 atoms): 804 s on 32 vCPUs (Intel Xeon).", "r²SCAN single point in VASP, with Bader's charges by critic2 (123 atoms): 191 s on 32 vCPUs (Intel Xeon)."]}